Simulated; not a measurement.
{"film": "amorphous In–Zn oxide (In:Zn = 2:1)", "defect": "one added F", "series": "Added F atoms in amorphous In–Zn oxide (In:Zn = 2:1), from site to site", "method": "Plane-wave PAW DFT in our DFT code, at the one k-point (¼, ¼, ¼) and at the film's own fixed lattice. r²SCAN found the structures, with the middle of a smooth cutoff at 330 eV in the searches and then at 540 eV. HSE06, DD-PBE0 and HISS are single points at those structures, at 510 eV. DD-PBE0 has 1/ε∞ = 0.246 of exact exchange, by the film's calculated ε∞, and HISS is a double range-separated hybrid. An even number of electrons was relaxed without spin, and then tested for a lower magnetic state in r²SCAN, but not in the hybrids. \"HSE06, relaxed\" is no single point, but has each structure converged again in HSE06. At each charge DFT relaxed starting structures about the site. Where a first round of those gave a form of the wanted sort, with an even number of electrons, a learned potential proposed more. The lowest form of that sort was taken, which needn't be the lowest in the cell. Where hops were searched, it then settled, step by step, into any lower minimum that it reaches with its charge kept, either over less than 0.2 eV or, if that minimum is no hop away, by a way no higher than its lowest hop. The film wasn't annealed about it. Only the ion F⁻ was searched, between the film's atoms or in the place of an O that it pushes out. The first starts lay within about 3.5 Å of the chosen O, and were followed wherever they relaxed to. A hop moves the defect by over 1.5 Å, or changes which anions are bonded to each other. It keeps its charge all the way, and in r²SCAN has a barrier back of at least 0.15 eV. Ways on which the charge leaves for a band weren't aimed at, and don't count. A move of under 2.5 Å counts only if the ion both loses a metal and gains one. Changing places with an O was hardly searched. A hop may only cross the void that it's in, and leaving that can take several times as much, so the lowest doesn't show how mobile it is. A hop's barrier is r²SCAN's highest saddle over the start, with no zero-point energy or correction for images. Where it has several, those within 0.1 eV of that one were tested too, and some lower ones, as where its prefactor is large. Its rate adds the waiting time over any of them that lengthens the wait by a quarter or more in some method. An untested one may still be the slowest. A rate is along that one way, and counts no time in any minimum but the start. A hop's end may fall further. A single hop may be undone, so these aren't the activation energies of diffusion. Climbing-image nudged elastic bands (NEBs) ran towards the likeliest neighbouring minima. A saddle was sought at each hump, and any that converged was relaxed down both sides, until saddles, or NEBs with no hump, joined the two ends, or a few rounds had run. The lowest hops found are given, with each sort of end in turn. Rates are from harmonic transition-state theory with quantum modes and no thermal expansion, times Skodje and Truhlar's tunnelling factor for a parabolic barrier. A prefactor is one saddle's rate divided by exp(−barrier/kT), so it includes the zero-point energy, which the barrier leaves out. Every method's rate has r²SCAN's prefactor, in which any other mode within 15 cm⁻¹ of zero counts as 15. The modes are the whole cell's, at the lower cutoff. Structures and charges are r²SCAN's. A way that was still unjoined after a few rounds of NEBs was dropped, unless those put it under every joined hop, in which case more were run. In, Ga and Zn count as bonded to O, F or N within 2.65, 2.35 and 2.5 Å, and to Cl within 0.35 more. Two anions are bonded within 2.1 Å, or 2.3 with Cl. A metal's count of O leaves out an added O₂. Its bond to O is broken or made if it passes that length by 0.15 Å on both sides.", "film's_making": "The film is modelled by 8 cubic, periodic and stoichiometric cells of 168 atoms, with no surface and no hydrogen of their own. A learned potential cooled each from a melt, at 30 K/ps from 1,900 to 700 K, at no pressure. Most compositions were cooled more slowly, but those like this one then tend to crystallise. r²SCAN relaxed the cells to zero pressure, though a cube keeps a shear stress of about 1 GPa, and aged them: it put a vacancy (neutral, and +2) or a proton at each O, or a hydride beside each metal atom, relaxed, undid that and relaxed again, and kept any form that was over 0.04 eV lower with no O–O or metal–metal bond. A wider search can still find lower ones. A sputtered or ALD film isn't made so, and its structure may differ.", "known_errors": "At 14 sites of seven such defects in two compositions, r²SCAN's search was repeated with about twice the starts and paths. Two, of F and Cl in an O's place, found lower starts and hadn't ended. Of the others' 14 lowest barriers, eight stayed within 0.05 eV, and six fell, by 3 to 23%, so a lower hop is often missed. Converged again in cells four times as large, in r²SCAN at the lower cutoff, 13 barriers moved by 0.06 eV (root mean square; 4% of their mean), and one of them by about 20%. Another, which moves 26 atoms, didn't converge there. At the same structures, 94 r²SCAN barriers, none of them O₂'s, differed in VASP by 0.05 eV (root mean square; 4% of their mean), and the oxide ion's by 9%. Against the RPA at the same structures, 131 barriers of F, Cl, N₂ and the oxide ion differed by 8% in r²SCAN, 4% in HSE06, 5% in DD-PBE0 and 14% in HISS (root mean squares, over their mean of 1.3 eV). These defects' prefactors weren't tested, and nor was the harmonic approximation.", "lab_check": "We know of no measured barrier or rate that is surely this defect's, so these values are unchecked.", "cell": {"atoms": "In48 Zn24 O96", "side_Å": 13.02, "film's_density_g/cm³": 6.48}, "site": "cell 4, site 144, an O that was chosen at random, apart from its cell's others", "charges": [{"charge": "−1", "start": {"it_is": "a fluoride ion", "its_anions": [{"atom": "F", "its_metals_(and_how_many_O_each_has)": "In at 2.08 Å (5 O), In at 2.12 Å (5 O)", "Bader_charge_e": -0.79}]}, "search": "21 relaxations at neighbouring places, 32 NEBs and 16 saddles, some of which may be the same, with some steps of its lowest way taken from another search in this cell, whose relaxations and NEBs aren't in these counts", "hops": [{"hop": "F moves to another place", "its_move_Å": 3.22, "its_metals": {"kept": "none", "lost": "In2", "gained": "In2Zn"}, "saddles_on_the_way": 1, "film's_change": {"furthest_move": "F by 3.22 Å", "move_over_0.5_Å": "1 F, 1 O and 1 In", "bonds_broken": "2 In–O", "bonds_made": "3 In–O and 1 Zn–O"}, "saddle": {"its_unstable_mode_moves_most": "F", "its_anions": [{"atom": "F", "its_metals_(and_how_many_O_each_has)": "In at 2.33 Å (4 O), In at 2.41 Å (5 O), Zn at 2.48 Å (4 O)", "Bader_charge_e": -0.82}], "atoms_within_3.5_Å_of_the_moving_F_xyz": "F 0.00 0.00 0.00; In -2.15 0.82 -0.32; In 0.99 -0.97 1.98; O -1.10 -0.84 2.02; Zn 0.73 1.93 -1.38; O 1.94 0.41 -1.68; O -0.96 1.27 -2.08; In 1.13 -1.96 -1.42; O 2.15 -1.57 0.30; Zn -1.74 -2.12 0.69; O 1.50 2.38 0.45; O -2.61 -1.14 -0.71; In 3.16 0.45 0.03; O -2.03 2.11 1.30; O -0.20 -3.21 -0.07; In -0.18 2.95 1.61", "imaginary_wavenumber_cm⁻¹": 83}, "end": {"it_is": "a fluoride ion", "its_anions": [{"atom": "F", "its_metals_(and_how_many_O_each_has)": "In at 2.21 Å (4 O), Zn at 2.21 Å (4 O), In at 2.25 Å (5 O)", "Bader_charge_e": -0.8}]}, "end_over_the_start_eV": {"r²SCAN": 1.24, "HSE06": 1.23, "DD-PBE0": 1.24, "HISS": 1.28, "HSE06, relaxed": 1.23}, "barrier_eV": {"r²SCAN": 1.41, "HSE06": 1.41, "DD-PBE0": 1.42, "HISS": 1.47, "HSE06, relaxed": 1.41}, "barrier's_range_across_methods": {"eV": 0.06, "percent_of_their_mean": 4}, "zero-point_change_eV": 0.0, "rates": {"100 °C": {"prefactor_THz": 30.0, "log10_of_the_rate_per_second": {"r²SCAN": -5.6, "HSE06": -5.6, "DD-PBE0": -5.6, "HISS": -6.4, "HSE06, relaxed": -5.5}, "range_in_decades": 0.8}, "250 °C": {"prefactor_THz": 33.0, "log10_of_the_rate_per_second": {"r²SCAN": -0.1, "HSE06": -0.1, "DD-PBE0": -0.1, "HISS": -0.6, "HSE06, relaxed": -0.1}, "range_in_decades": 0.6}, "400 °C": {"prefactor_THz": 34.0, "log10_of_the_rate_per_second": {"r²SCAN": 3.0, "HSE06": 3.0, "DD-PBE0": 2.9, "HISS": 2.5, "HSE06, relaxed": 3.0}, "range_in_decades": 0.5}}}, {"hop": "F moves to another place", "its_move_Å": 7.44, "its_metals": {"kept": "none", "lost": "In2", "gained": "In2"}, "saddles_on_the_way": 1, "film's_change": {"furthest_move": "F by 7.44 Å", "move_over_0.5_Å": "1 F, 5 O, 2 Zn and 2 In", "bonds_broken": "3 In–O and 5 Zn–O", "bonds_made": "3 In–O and 2 Zn–O"}, "saddle": {"its_unstable_mode_moves_most": "F", "its_anions": [{"atom": "F", "its_metals_(and_how_many_O_each_has)": "Zn at 2.09 Å (4 O), In at 2.21 Å (5 O), In at 2.46 Å (5 O)", "Bader_charge_e": -0.81}], "atoms_within_3.5_Å_of_the_moving_F_xyz": "F 0.00 0.00 0.00; Zn 1.15 -0.68 1.60; In -1.58 1.49 -0.41; In -0.09 -2.45 -0.24; O 1.98 -1.53 -0.14; O -0.13 1.68 -1.91; O -2.12 0.57 1.44; O -0.38 -1.97 1.81; O -2.15 -2.09 -0.49; O 1.89 0.94 2.47; In 2.14 -1.20 -2.23; In -2.58 -1.53 1.59", "imaginary_wavenumber_cm⁻¹": 77}, "end": {"it_is": "a fluoride ion", "its_anions": [{"atom": "F", "its_metals_(and_how_many_O_each_has)": "In at 2.17 Å (4 O), In at 2.24 Å (5 O)", "Bader_charge_e": -0.82}]}, "end_over_the_start_eV": {"r²SCAN": 0.11, "HSE06": 0.15, "DD-PBE0": 0.14, "HISS": 0.19, "HSE06, relaxed": 0.16}, "barrier_eV": {"r²SCAN": 1.87, "HSE06": 1.88, "DD-PBE0": 1.88, "HISS": 1.98, "HSE06, relaxed": 1.9}, "barrier's_range_across_methods": {"eV": 0.12, "percent_of_their_mean": 6}, "zero-point_change_eV": 0.01, "rates": {"100 °C": {"prefactor_THz": 15.0, "log10_of_the_rate_per_second": {"r²SCAN": -12.1, "HSE06": -12.3, "DD-PBE0": -12.2, "HISS": -13.6, "HSE06, relaxed": -12.5}, "range_in_decades": 1.6}, "250 °C": {"prefactor_THz": 17.0, "log10_of_the_rate_per_second": {"r²SCAN": -4.8, "HSE06": -4.9, "DD-PBE0": -4.9, "HISS": -5.9, "HSE06, relaxed": -5.1}, "range_in_decades": 1.1}, "400 °C": {"prefactor_THz": 18.0, "log10_of_the_rate_per_second": {"r²SCAN": -0.7, "HSE06": -0.9, "DD-PBE0": -0.8, "HISS": -1.6, "HSE06, relaxed": -1.0}, "range_in_decades": 0.9}}}], "barriers_of_the_other_hops_that_were_found,_in_r²SCAN_at_the_lower_cutoff_eV": [2.3]}], "note_on_the_runs": "A run of rough relaxations has up to four, with the time of all and the steps of the longest.", "run_times": ["rough r²SCAN relaxations of a search, in our DFT code, 6 runs (169 atoms): 128 to 1,072 s each on 4 vCPUs (AMD EPYC, AMD EPYC 9755, Intel Xeon).", "rough r²SCAN bands, with their saddles and descents, in our DFT code, 32 runs (169 atoms): 493 to 4,148 s each on 4 vCPUs (AMD EPYC, AMD EPYC 9755, Intel Xeon).", "r²SCAN saddle search and single point, in our DFT code, 2 runs (169 atoms): 354 to 413 s each on 8 vCPUs (AMD EPYC, Intel Xeon).", "single points in HSE06, DD-PBE0, HISS, with the search for lower states, in our DFT code, 4 runs (169 atoms): 39 to 49 s each on one H100.", "HSE06 saddle search and single point, in our DFT code, 2 runs (169 atoms): 29 to 36 s each on one H100.", "r²SCAN relaxation and single point, in our DFT code, 2 runs (169 atoms): 369 to 1,143 s each on 8 vCPUs (Intel Xeon).", "HSE06 relaxation and single point, in our DFT code, 2 runs (169 atoms): 22 s each on one H100.", "the whole cell's rough r²SCAN force constants, by finite differences, in our DFT code, 3 runs (169 atoms): 193 to 287 s each on one H100."]}